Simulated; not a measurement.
{"formula": "Ra(OH)Cl", "space_group": "Pnma", "property": "Bader charges", "method": {"name": "r²SCAN, with Bader's analysis of the density", "program": "our DFT code", "known_error": "In our tests on over 100 crystals, our DFT code's and VASP's mean charges of an element differed by 0.01 e in the median, and by about 0.3 e at most, in perchlorates, where our DFT code's match a calculation with all the electrons."}, "notes": ["A Bader charge is not an oxidation state: in a salt it's usually smaller, and in an alloy it also counts how the atoms share the space.", "Our own script averages the atoms' charges, and gives any maximum of the density on a bond between two like atoms of a non-metal or metalloid to those atoms.", "The values leave out spin–orbit coupling.", "The remaining notes are on the crystal's structure and ground state.", "Nearly all the compounds of Ra from which the hull is built are copies of like elements' compounds, so a missing competing phase is likelier than usual.", "The gap in r²SCAN is typically 20 to 30% too narrow, by our tests."], "values": {"mean_charges_e": {"Ra": 1.66, "O": -1.36, "H": 0.52, "Cl": -0.83}, "mean_basin_volumes_Å3": {"Ra": 28.5, "O": 16.8, "H": 2.5, "Cl": 30.5}}, "structure": {"cell": {"a": 7.59, "b": 4.937, "c": 8.361}, "sites": [["Ra", "4c", 0.1886, 0.25, 0.1068], ["O", "4c", 0.3321, 0.25, 0.4254], ["H", "4c", 0.212, 0.25, 0.4641], ["Cl", "4c", 0.4985, 0.25, 0.8266]], "relaxed_in": "r²SCAN", "starting_structure": "a guess, made by putting other elements into another crystal's structure, with its cell estimated from like compounds, by learned potentials and a fit to DFT's volumes"}, "ground_state": {"method": "r²SCAN", "program": "our DFT code", "energy_above_hull_meV_per_atom": 0, "magnetic_order": "none"}, "run_times": {"this_property": ["Our DFT code, r²SCAN single point with Bader charges (16 atoms, 128 k-points): 50 s on 4 vCPUs (Intel Xeon)."]}}